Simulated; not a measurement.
{"subject": "Segregation of O to the Σ7 (321)[-111] symmetric tilt boundary of Ir (fcc)", "series": ["Guests at the Σ7 (321)[-111] symmetric tilt boundary of Ir (fcc), in which the guest changes", "O at the grain boundaries of Ir (fcc), in which the boundary changes", "O at the Σ7 (321)[-111] symmetric tilt boundary of fcc metals, in which the host changes"], "method": "Plane-wave PAW r²SCAN, at a cutoff of 570 eV, with no spin–orbit coupling, zero-point energy or entropy. The periodic cell has 144 sites and one guest for every 0.83 nm² of the boundary, 8.6 Å from its images. Its size is fixed, and its second boundary, whose atoms are held, is 12.6 Å away. The learned potential PET-MAD proposed forms at the boundary from 62 starts. r²SCAN relaxed 8 of those forms, mostly the likeliest to be lowest. The perfect crystal, in a cell of 108 sites, was searched likewise. The starts had the guest both on sites and in holes, and an atom that it replaces goes to the perfect crystal. A guest beside a vacancy wasn't tried, and a large one may lie lower there. Relaxations ran to 0.015 eV/Å, looser than the program's default, on 5 k-points with a Gaussian smearing of 0.25 eV. Each energy is a single point on 29 k-points, at a smearing of 0.15 eV, with a search for lower electronic states, extrapolated to no smearing. In those the program solves a few k-points and interpolates to the rest, which isn't its default, and the search's trials take a coarser mesh. The other cells' meshes are about as dense. The other methods are such single points on r²SCAN's lowest structures, scaled to their own volume of Ir: PBEsol (510 eV, lengths × 0.9959) and RPBE (510 eV, lengths × 1.011). Neighbours are an element's atoms up to 1.25 times as far as its nearest. A segregation energy is a form's energy less that of the guest's lowest form in the perfect crystal, so a negative one means that the boundary binds it. Whether the guest would dissolve or precipitate isn't tested.", "known_errors": "In our tests on 14 cases in metals, twice the area moved the lowest segregation energy by 0.04 eV on average (6% of the mean size, and at most 0.20 eV), and the change in the work of separation by 0.05 eV on average (5% of the mean size, and at most 0.39 eV). Harder searches on other potentials found a form over 0.05 eV lower, in the bulk or at the boundary, in none of 40 random cases, and on the faces in 1 of 40.", "lab_check": "This sort missed its lab check, of segregation energies in metals. Differences between guests' enthalpies in one metal were off by 0.43 eV, or 139% of their measured size. The median of three of our higher-energy boundaries stood for a polycrystal. Ours is the lowest site's energy at 0 K, while a measurement is made hot, and averages over many sites.", "clean_boundary": {"method": "r²SCAN", "crystal": "fcc", "sigma": 7, "disorientation_deg": 38.21, "energy_J_m2": 1.521, "excess_volume_A": 0.28, "work_of_separation_J_m2": 4.77, "roomiest_hole_radius_A": 2.17, "roomiest_hole_radius_in_the_bulk_A": 1.92, "repeat_in_coincidence_cells": 1, "found_by": "A search of 1,725 trials on interatomic potentials, ranked by the learned PET-MAD, varied the grains' slide, the boundary's number of atoms and its repeat, at the crystal's composition. r²SCAN relaxed the lowest candidates, and this is the lowest of those that ended soundly, or the simplest that ties with it."}, "in_the_perfect_crystal": [{"form": "in place of Ir", "r²SCAN": {"site_without_the_guest": {"neighbours": "12 Ir at a mean 2.72 Å", "Voronoi_volume_A3": 14.2}, "guest_off_that_site_A": 1.2, "guest_to_neighbours_A": {"Ir": [1.98, 1.98, 1.98]}, "guest_Voronoi_volume_A3": 13.6, "largest_move_of_the_host_A": 0.14, "guest_Bader_charge_e": -0.85}}, {"form": "interstitial", "r²SCAN": {"nearest_site_of_the_clean_cell_A": 1.66, "guest_to_neighbours_A": {"Ir": [1.94, 1.94, 1.94, 1.94]}, "guest_Voronoi_volume_A3": 10.7, "largest_move_of_the_host_A": 0.28, "guest_Bader_charge_e": -0.95, "above_the_lowest_eV": 0.3}}], "at_the_boundary": [{"form": "in place of Ir, 0.1 Å from the plane (the roomiest site)", "such_places_per_nm2": 7.23, "r²SCAN": {"site_without_the_guest": {"neighbours": "10 Ir at a mean 2.72 Å", "Voronoi_volume_A3": 15.6}, "guest_off_that_site_A": 0.93, "guest_to_neighbours_A": {"Ir": [1.97, 1.98]}, "guest_Voronoi_volume_A3": 15.1, "largest_move_of_the_host_A": 0.18, "guest_Bader_charge_e": -0.82, "segregation_energy_eV": -1.12}}, {"form": "interstitial, on the plane", "such_places_per_nm2": 7.23, "r²SCAN": {"nearest_site_of_the_clean_cell_A": 1.41, "guest_to_neighbours_A": {"Ir": [1.89, 1.89, 1.92]}, "guest_Voronoi_volume_A3": 13.1, "largest_move_of_the_host_A": 0.49, "guest_Bader_charge_e": -0.9, "segregation_energy_eV": -0.92}}, {"form": "in place of Ir, 0.8 Å from the plane", "such_places_per_nm2": 7.23, "r²SCAN": {"site_without_the_guest": {"neighbours": "11 Ir at a mean 2.73 Å", "Voronoi_volume_A3": 15.2}, "guest_off_that_site_A": 1.12, "guest_to_neighbours_A": {"Ir": [2.04, 2.04, 2.15]}, "guest_Voronoi_volume_A3": 14.9, "largest_move_of_the_host_A": 0.2, "guest_Bader_charge_e": -0.85, "segregation_energy_eV": -0.85}}, {"form": "interstitial, 0.7 Å from the plane", "such_places_per_nm2": 7.23, "r²SCAN": {"nearest_site_of_the_clean_cell_A": 1.63, "guest_to_neighbours_A": {"Ir": [1.99, 2.02, 2.04, 2.09]}, "guest_Voronoi_volume_A3": 11.7, "largest_move_of_the_host_A": 0.37, "guest_Bader_charge_e": -0.94, "segregation_energy_eV": -0.72}}, {"form": "in place of Ir, on the plane", "such_places_per_nm2": 7.23, "r²SCAN": {"site_without_the_guest": {"neighbours": "9 Ir at a mean 2.62 Å", "Voronoi_volume_A3": 14.7}, "guest_off_that_site_A": 1.47, "guest_to_neighbours_A": {"Ir": [2.0, 2.07, 2.09, 2.12]}, "guest_Voronoi_volume_A3": 13.3, "largest_move_of_the_host_A": 0.3, "guest_Bader_charge_e": -0.9, "segregation_energy_eV": -0.65}}, {"form": "interstitial, 1.9 Å from the plane", "such_places_per_nm2": 7.23, "r²SCAN": {"nearest_site_of_the_clean_cell_A": 1.65, "guest_to_neighbours_A": {"Ir": [1.94, 1.98, 1.98, 2.07]}, "guest_Voronoi_volume_A3": 10.7, "largest_move_of_the_host_A": 0.33, "guest_Bader_charge_e": -0.93, "segregation_energy_eV": -0.6}}, {"form": "in place of Ir, 2.9 Å from the plane (the tightest site)", "such_places_per_nm2": 7.23, "r²SCAN": {"site_without_the_guest": {"neighbours": "12 Ir at a mean 2.70 Å", "Voronoi_volume_A3": 14.0}, "guest_off_that_site_A": 1.35, "guest_to_neighbours_A": {"Ir": [1.96, 1.96, 2.04]}, "guest_Voronoi_volume_A3": 13.6, "largest_move_of_the_host_A": 0.28, "guest_Bader_charge_e": -0.88, "segregation_energy_eV": -0.09}}], "lowest_form": {"segregation_energy_eV": {"r²SCAN": -1.12, "PBEsol": -1.32, "RPBE": -1.14}, "agreement": "The methods agree on the sign. In r²SCAN, PBEsol and RPBE the boundary binds the guest. They span 0.20 eV, or 15% of the largest."}, "cohesion": {"method": "The cell is parted at the weakest cut that was found for the clean boundary (others may be as weak) by 13 Å of vacuum, with a dipole correction, and relaxed. The change in the work of separation is the guest's energy on the faces less that in its lowest form at the boundary (Rice and Wang's measure), so a positive one strengthens it and a negative one embrittles it. This is ideal brittle parting, with no plasticity, and it matters only as far as the guest gathers there. r²SCAN relaxed 4 of the potential's forms on the faces. Some places that would also draw an added Ir atom out of the perfect crystal aren't counted for an added guest.", "lab_check": "This sort passed its lab check, of the sign of a guest's effect on cohesion in metals. Most of those measurements are loose, and the size of the change is unchecked.", "with_the_guest_in_its_lowest_form_on_or_just_under_either_face": {"form": "0.6 Å beyond the outermost plane of a face, with one Ir site left empty 1.9 Å away", "r²SCAN": {"site_without_the_guest": {"neighbours": "6 Ir at a mean 2.62 Å"}, "guest_off_that_site_A": 1.91, "guest_to_neighbours_A": {"Ir": [1.87, 1.93]}, "largest_move_of_the_host_A": 0.17, "guest_Bader_charge_e": -0.79, "change_in_work_function_eV": 0.18, "segregation_energy_eV": -4.38}, "change_in_work_of_separation_eV_per_guest": {"r²SCAN": -3.26, "PBEsol": -3.38, "RPBE": -3.25}, "at_this_coverage": {"r²SCAN": {"J_m2": -0.63, "percent_of_the_clean_work": -13.2}}, "agreement": "The methods agree on the sign. In r²SCAN, PBEsol and RPBE it lowers the work of separation of the boundary. They span 0.13 eV, or 4% of the largest."}, "with_the_guest_left_where_that_cut_finds_it": {"form": "1.6 Å beyond the outermost plane of a face, with one Ir site left empty 3.2 Å away", "r²SCAN": {"site_without_the_guest": {"neighbours": "8 Ir at a mean 2.67 Å"}, "guest_off_that_site_A": 3.2, "guest_to_neighbours_A": {"Ir": [1.7]}, "largest_move_of_the_host_A": 0.15, "guest_Bader_charge_e": -0.67, "change_in_work_function_eV": 0.37, "segregation_energy_eV": -3.31}, "change_in_work_of_separation_eV_per_guest": {"r²SCAN": -2.19, "PBEsol": -2.19, "RPBE": -2.46}, "at_this_coverage": {"r²SCAN": {"J_m2": -0.42, "percent_of_the_clean_work": -8.9}}, "agreement": "The methods agree on the sign. In r²SCAN, PBEsol and RPBE it lowers the work of this parting, which isn't the easiest. They span 0.27 eV, or 11% of the largest."}}, "structure": {"about": "The lowest form at the boundary, relaxed in r²SCAN, in Å, from the guest outwards. The boundary is normal to z.", "cell": [[8.88, -4.153, 0.0], [2.22, 8.306, 0.0], [0.0, 0.0, 25.233]], "atoms": "O 0.00 0.00 0.00; Ir -0.81 -0.74 1.64; Ir 0.38 -1.91 -0.38; Ir 1.39 2.04 0.59; Ir -1.76 2.16 -0.39; Ir -0.80 1.87 2.12; Ir 2.60 -0.72 -1.29; Ir 1.41 0.38 2.65; Ir 0.33 -1.04 -2.83; Ir -1.90 0.41 -2.35; Ir -3.12 0.55 1.03; Ir -1.85 -2.23 -1.81; Ir 1.45 -2.30 2.11; Ir -2.95 -1.99 0.68; Ir 2.56 1.88 -1.81; Ir 3.51 0.52 1.02; Ir 0.34 1.59 -3.31; Ir 0.34 3.44 -1.29; Ir -0.94 -3.71 0.96; Ir -0.81 0.09 4.17; Ir 3.70 -2.00 0.68; Ir -4.10 -0.71 -1.25; Ir 0.32 -3.72 -2.30; Ir 2.39 -3.63 -0.71; Ir -3.02 -1.10 3.12; Ir -0.79 -2.59 3.61; Ir -1.87 3.07 -2.82; Ir 1.40 3.05 3.10; Ir 2.53 0.11 -3.84; Ir -3.00 3.40 1.54; Ir -4.07 1.90 -1.78; Ir 2.56 -2.55 -3.31; Ir 3.64 -1.09 3.12; Ir -1.89 -1.36 -4.36; Ir -3.03 1.57 3.62; Ir 1.42 -1.41 4.65; Ir -2.02 4.67 -0.73; Ir -0.80 4.53 2.60; Ir 4.82 2.16 -0.38; Ir 4.77 0.42 -2.33; Ir 1.39 -4.92 1.53; Ir 3.64 1.57 3.61; Ir -1.90 1.30 -4.89; Ir 0.32 -0.17 -5.40; Ir -0.81 2.76 4.67; Ir 1.41 1.28 5.20; Ir -4.12 0.11 -3.84; Ir 0.32 -2.85 -4.89; Ir 2.55 2.78 -4.34; Ir 0.33 4.27 -3.85; Ir 3.60 -3.79 2.60; Ir -4.10 -2.55 -3.32; Ir 1.40 -4.08 4.14; Ir 0.33 2.49 -5.88; Ir 2.56 -5.21 -2.82; Ir -3.03 -0.20 5.69; Ir -0.79 -1.69 6.18; Ir -4.11 2.78 -4.35; Ir 2.55 -1.66 -5.88; Ir -3.03 4.23 4.12; Ir -3.03 -2.88 5.18; Ir 3.63 -0.20 5.69; Ir -0.81 0.97 6.73; Ir 4.76 1.31 -4.89; Ir 3.62 -2.88 5.18; Ir -1.90 3.98 -5.40; Ir 2.53 1.00 -6.43; Ir -2.99 6.01 2.10; Ir 1.41 3.94 5.68; Ir -5.25 -1.40 4.65; Ir -1.89 -0.50 -6.92; Ir -3.02 2.47 6.18; Ir -4.11 -1.66 -5.89; Ir 2.55 -4.33 -5.39; Ir 1.42 -0.52 7.21; Ir -1.91 -3.16 -6.43; Ir 1.41 -3.19 6.73; Ir 3.64 2.46 6.18; Ir 0.33 -1.98 -7.42; Ir -4.13 0.99 -6.43; Ir -1.89 2.18 -7.42; Ir 0.32 0.70 -7.96; Ir -0.80 3.64 7.22; Ir 1.42 2.16 7.72; Ir 0.33 -4.64 -6.90; Ir 4.76 -0.49 -6.91; Ir -3.02 -1.99 7.72; Ir 3.64 -2.00 7.72; Ir -3.02 0.68 8.26; Ir -0.80 -0.80 8.76; Ir 2.54 -0.78 -8.46; Ir -3.03 5.12 6.72; Ir -0.80 -3.47 8.25; Ir 2.54 -3.45 -7.96; Ir 3.64 0.68 8.26; Ir 4.77 2.18 -7.42; Ir 0.32 3.37 -8.46; Ir 3.64 -4.67 7.21; Ir -4.12 -0.78 -8.47; Ir -1.91 -2.28 -9.00; Ir -1.90 4.85 -7.96; Ir -0.81 1.87 9.30; Ir 2.53 1.88 -8.99; Ir 1.41 -2.29 9.29; Ir -1.91 0.39 -9.49; Ir -3.02 3.36 8.77; Ir 1.41 0.38 9.79; Ir 0.32 -1.09 -9.99; Ir -4.13 1.88 -8.99; Ir 1.42 -4.95 8.77; Ir 0.31 -3.76 -9.49; Ir 4.75 0.39 -9.49; Ir -1.90 3.07 -9.99; Ir 0.29 1.58 -10.51; Ir -3.01 -1.09 10.29; Ir -0.81 4.53 9.79; Ir 1.43 3.06 10.29; Ir 3.65 -1.09 10.29; Ir 3.63 -3.77 9.79; Ir 2.51 -2.57 -10.51; Ir -0.82 -2.57 10.81; Ir -3.04 1.58 10.81; Ir 2.52 0.03 -11.06; Ir -0.81 0.03 11.36; Ir -3.03 6.02 9.29; Ir 3.62 1.58 10.81; Ir 2.54 -5.24 -10.00; Ir -4.15 -2.57 -10.51; Ir -1.79 -1.22 -11.58; Ir -4.14 0.03 -11.06; Ir 0.30 4.18 -11.06; Ir 1.54 -1.22 11.88; Ir -1.96 1.29 -11.93; Ir 1.41 -4.12 11.36; Ir 2.65 2.93 -11.58; Ir -0.68 2.93 11.88; Ir 0.26 -2.86 -11.93; Ir 1.37 1.29 12.23; Ir -3.03 4.18 11.36; Ir -4.01 2.93 -11.58; Ir 4.70 1.29 -11.93; Ir -3.07 -2.86 12.23; Ir -5.12 -1.22 11.88; Ir 3.59 -2.86 12.23"}, "run_times": ["relaxations with the learned potential PET-MAD, which propose the guest's sites, 3 runs (108 to 144 atoms): 132 to 424 s each on 16 vCPUs (AMD EPYC).", "r²SCAN relaxation, 3 runs (108 to 109 atoms): 135 to 281 s each on 8 vCPUs (AMD EPYC).", "r²SCAN single point, with a search for lower electronic states, in the DFT code, 2 runs (108 to 144 atoms): 302 to 1,833 s each on 16 vCPUs (AMD EPYC).", "r²SCAN single point, with a search for lower electronic states, in the DFT code, 12 runs (108 to 145 atoms): 45 to 110 s each on one H200.", "r²SCAN single point, with a search for lower electronic states, in the DFT code (109 atoms): 46 s on one H100.", "PBEsol stresses of the perfect crystal, for its lattice, in the DFT code (1 atoms): 5 s on 16 vCPUs (AMD EPYC).", "PBEsol single point, with a search for lower electronic states, in the DFT code, 7 runs (108 to 144 atoms): 22 to 55 s each on one H200.", "RPBE stresses of the perfect crystal, for its lattice, in the DFT code (1 atoms): 5 s on 16 vCPUs (AMD EPYC).", "RPBE single point, with a search for lower electronic states, in the DFT code, 6 runs (108 to 144 atoms): 25 to 52 s each on one H200.", "RPBE single point, with a search for lower electronic states, in the DFT code (108 atoms): 30 s on one H100.", "r²SCAN relaxation, 14 runs (144 to 145 atoms): 368 to 882 s each on 16 vCPUs (AMD EPYC, Intel Xeon).", "r²SCAN relaxation, 3 runs (144 atoms): 23 to 26 s each on one H200."]}